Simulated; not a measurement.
{"formula": "Ba4Bi3SbO12", "space_group": "C2/m", "property": "Seebeck coefficient against doping and temperature", "of": {"carriers": "electrons"}, "method": {"name": "Boltzmann equation at a constant relaxation time, on r²SCAN's bands with spin–orbit coupling", "program": "The DFT code and BoltzTraP2 26.3.1", "known_error": "In our tests on 18 doped crystals with gaps under 1 eV in r²SCAN, it missed 76 measured coefficients by 24 μV/K in the median, and nine in ten by under 100. Our checks add no k-points between the lines that a note describes, so a value can occasionally be off by several times what they show, above all where many bands cross near an edge, as in a supercell."}, "notes": ["Each mass is that of one parabolic band with as many electrons and the same conductivity or Seebeck coefficient. Those are of the electrons alone, and count the undoped crystal's own among them.", "The values without an axis are for grains of all orientations side by side. In so low a symmetry the axes are the conductivity's principal ones, which are found anew at each doping and temperature.", "While one sign of carrier conducts, the coefficient depends on how the relaxation time changes with energy, and not on its length. The second set of values has scattering in proportion to the density of states, which in doped crystals missed measurements by more, nearly always falling short, and sometimes had the wrong sign.", "Doping only moves the Fermi level in the static crystal's bands, which is crude at 10²¹ per cm³. Phonon drag and polarons are left out, and whether the crystal can be so doped or so heated isn't calculated."], "caution": "Some of these results are doubtful; see the notes after them.", "structure": {"cell": {"a": 10.55, "b": 6.095, "c": 10.618, "beta": 108.92}, "sites": [["Ba", "4i", 0.1297, 0, 0.3831], ["Ba", "4i", 0.3763, 0, 0.1275], ["Bi", "2a", 0, 0, 0], ["Bi", "4i", 0.2473, 0, 0.7482], ["Sb", "2d", 0, 0.5, 0.5], ["O", "4i", 0.0832, 0, 0.843], ["O", "4i", 0.4129, 0, 0.6421], ["O", "8j", 0.1295, 0.2682, 0.5986], ["O", "8j", 0.139, 0.2436, 0.1005]], "relaxed_in": "r²SCAN", "starting_structure": "a guess, made by putting other elements into another crystal's structure, and relaxing or resizing it with learned potentials"}, "values": {"net_doping_per_cm3": [1e+18, 1e+19, 1e+20, 1e+21], "seebeck_coefficient_microvolt_per_K": {"300 K": [-417, -232, -117, -38], "600 K": [-563, -369, -200, -66], "900 K": [-324, -433, -252, -86]}, "seebeck_coefficient_with_scattering_by_density_of_states_microvolt_per_K": {"300 K": [-345, -156, -26, 13], "600 K": [-448, -254, -88, 2], "900 K": [-429, -325, -144, -14]}, "seebeck_coefficient_by_axis_microvolt_per_K": {"best conducting": {"300 K": [-413, -226, -106, -38], "600 K": [-551, -357, -190, -64], "900 K": [-364, -426, -244, -82]}, "second": {"300 K": [-422, -238, -123, -40], "600 K": [-570, -376, -204, -71], "900 K": [-257, -436, -254, -91]}, "third": {"300 K": [-420, -236, -126, -35], "600 K": [-574, -381, -211, -63], "900 K": [-344, -441, -262, -85]}}, "conductivity_over_relaxation_time_1e18_per_ohm_m_s": {"300 K": [0.058, 0.57, 5.2, 34], "600 K": [0.05, 0.49, 4.6, 30], "900 K": [0.069, 0.4, 3.7, 25]}, "conductivity_over_relaxation_time_by_axis_1e18_per_ohm_m_s": {"best conducting": {"300 K": [0.08, 0.79, 6.7, 38], "600 K": [0.064, 0.63, 5.6, 33], "900 K": [0.079, 0.48, 4.4, 28]}, "second": {"300 K": [0.048, 0.48, 4.7, 33], "600 K": [0.044, 0.43, 4.1, 29], "900 K": [0.066, 0.36, 3.4, 24]}, "third": {"300 K": [0.046, 0.46, 4.4, 32], "600 K": [0.042, 0.42, 4.0, 27], "900 K": [0.063, 0.35, 3.4, 23]}}, "undoped_seebeck_coefficient_microvolt_per_K": {"600 K": -85, "900 K": -3}, "undoped_seebeck_coefficient_with_scattering_by_density_of_states_microvolt_per_K": {"600 K": -629, "900 K": -346}, "undoped_seebeck_coefficient_by_axis_microvolt_per_K": {"best conducting": {"600 K": -62, "900 K": 16}, "second": {"600 K": 105, "900 K": 96}, "third": {"600 K": -360, "900 K": -152}}, "undoped_conductivity_over_relaxation_time_1e18_per_ohm_m_s": {"600 K": 0.0017, "900 K": 0.056}, "undoped_conductivity_over_relaxation_time_by_axis_1e18_per_ohm_m_s": {"best conducting": {"600 K": 0.002, "900 K": 0.063}, "second": {"600 K": 0.0018, "900 K": 0.058}, "third": {"600 K": 0.0014, "900 K": 0.047}}, "undoped_carriers_of_each_sign_per_cm3": {"600 K": 2e+16, "900 K": 7.5e+17}, "fermi_level_above_the_conduction_band_bottom_eV": {"300 K": [-0.06, 0.01, 0.12, 0.31], "600 K": [-0.19, -0.06, 0.08, 0.29], "900 K": [-0.33, -0.18, 0.01, 0.26]}, "conductivity_mass_in_electron_masses": {"300 K": [0.49, 0.49, 0.54, 0.82], "600 K": [0.57, 0.57, 0.62, 0.95], "900 K": [0.71, 0.72, 0.76, 1.1]}, "seebeck_mass_in_electron_masses": {"300 K": [0.55, 0.59, 0.94, 1.3], "600 K": [0.86, 0.88, 1.0, 1.1], "900 K": [1.0, 1.0, 1.1, 1.0]}, "highest_power_factor_over_relaxation_time_1e10_W_per_m_K2_s": {"300 K": 8.6, "600 K": 22, "900 K": 29}, "doping_at_that_power_factor_per_cm3": {"300 K": 3e+20, "600 K": 3e+20, "900 K": 3e+20}, "seebeck_coefficient_at_that_power_factor_microvolt_per_K": {"300 K": -84, "600 K": -136, "900 K": -168}, "with_a_coefficient_of_at_least_100_microvolt_per_K": {"highest_power_factor_over_relaxation_time_1e10_W_per_m_K2_s": {"300 K": 8.2}, "doping_at_that_power_factor_per_cm3": {"300 K": 2e+20}, "seebeck_coefficient_at_that_power_factor_microvolt_per_K": {"300 K": -101}}, "gap_of_these_bands_eV": 0.89}, "ground_state": {"method": "r²SCAN", "program": "dft", "energy_above_hull_meV_per_atom": 2, "magnetic_order": "none"}, "notes_on_the_results": {"notes": ["The undoped crystal's own electrons and holes change the coefficient by 10 μV/K or more up to 10¹⁸ per cm³ at 900 K, and the second set's often at heavier doping and lower temperature too. Those values hang on the gap, and on giving electrons and holes the same relaxation time. r²SCAN usually makes a gap too narrow. HSE06 gives these bands a gap of 1.33 eV.", "The bands have a gap of 0.89 eV, against a gap of 0.99 eV without spin–orbit coupling.", "Within 0.3 eV of their bottom, the conduction bands have minima at the zone-boundary point k = (1, 0, 0) (one valley), at Γ (one valley, 0.09 eV higher) and at the zone-boundary point k = (0.5, 0.5, −0.5) (2 valleys, 0.13 eV higher). Here k is in the reciprocal axes of the conventional cell. Valleys with a barrier of under 15 meV between them count as one. Where two bands cross, the interpolation can make the crossing look like a valley.", "The sums count the calculated bands' states within 1.2 eV of the band edges, with BoltzTraP2's limit on the Fermi function's argument (fd._FD_XMAX) set to 60. For the second set, our script finds the mean squared velocity at each energy in bins of 0.005 meV, on up to eight randomly shifted k-meshes.", "BoltzTraP2 interpolated the bands from 1,107 k-points that symmetry leaves distinct, and misses further points near the edges by about 1 meV. The crystal's lattice planes lie up to 10.0 Å apart, so each k-point near a band edge was put on a line of 12 across the zone, at right angles to those planes. As a check, the sums were repeated with lines of half as many, and with a Fourier series that is smoother from one line to the next, each time with other random shifts. That changes the given tables of Seebeck coefficients and conductivities by 2% or less, with a coefficient's size taken as at least 86 μV/K and at most 500.", "The undoped values hang on the gap, and the coefficient above all on the assumption that electrons and holes have the same relaxation time. At 600 K they hold only for a perfect crystal, since a real one's defects can outnumber so few carriers. At 300 K so few carriers cross the gap that they aren't given.", "The highest power factor is sought among the dopings of 10¹⁷ to 10²¹ per cm³ that give the coefficient the carriers' own sign, and leave the Fermi level within 0.5 eV of the gap. At 300 K its coefficient is under 100 μV/K in size, so the carriers' own conduction of heat would leave a poor thermoelectric.", "The remaining notes are on the crystal's structure and ground state.", "At its size, the gap in r²SCAN is typically 20 to 40% too narrow, by our tests, and can be under half the real one."]}, "run_times": {"this_property": ["r²SCAN+SOC single point with band energies, 4 runs (20 atoms, 64 k-points): from 34 s (bands at 34 k-points) to 2.3 min (bands at 205 k-points) on 16 vCPUs (AMD EPYC), summing to 6.1 min.", "r²SCAN+SOC single point with band energies, 3 runs (20 atoms, 64 k-points, bands at 214 k-points): 2.4 to 6.6 min each on 16 vCPUs (Intel Xeon), summing to 14 min.", "BoltzTraP2, band interpolation and Boltzmann transport, 3 runs (20 atoms, 3 bands): from 4 s to 7 s (both of those: 1,107 irreducible k-points) on 4 vCPUs (AMD EPYC), summing to 16 s.", "BoltzTraP2, band interpolation and search for valleys (20 atoms, 3 bands, 471 irreducible k-points): 3 s on 4 vCPUs (AMD EPYC).", "Together these used 5.4 vCPU-hours."]}}